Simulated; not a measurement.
{"reaction": "TiI4 + CH3CH2OH → Ti(CH3CH2O)I3 + HI", "what": "Protolysis in the gas: the CH3CH2O of CH3CH2OH takes the place of I on Ti, and that leaves with its H.", "about": "One reaction of two uncharged molecules in the gas. The first is a precursor for atomic layer or chemical vapour deposition, a fragment of one or the product of its earlier exchanges, and the other a co-reactant, etchant, by-product or radical that it may meet. Such reactions run where doses overlap, and are only analogues of those on a surface. The reaction was listed by rule, so the same pair may react faster in another way, and its molecules may never have been made. Each is taken as a monomer, though some, such as BH3 and many of Al's, dimerise. Formulas show which atoms are joined, and no multiple bonds.", "method": {"program": "PySCF 2.15.1, in Gaussian basis sets with density fitting. Elements beyond Kr have scalar-relativistic core potentials, and lighter ones no relativity.", "search": "The learned potential OrbMol-v2 searched each molecule's shapes, conformers and spins. It sought the path from random guesses with the bonds half made, and by drawing the free molecules together, and followed each saddle down on both sides. Isomers of one complex are taken to interconvert freely.", "structures": "The lowest few forms of each molecule and the lowest path's saddles were relaxed in ωB97X-D3(BJ), in def2-TZVP with def2-SVP on C and H. So were that path's intermediates, and the reactants' complex and the deepest one where the potential binds them by over 34 kJ/mol, in one whole spin. That functional also gave the harmonic vibrations (by finite differences), the dipoles, the Mayer bond orders and the Hirshfeld charges, whose free atoms are spherical, spin-restricted Hartree–Fock ones.", "energies": "Single points on those structures in def2-TZVPD, with no counterpoise correction. ωB97M-V is the main method, and each molecule has the spin that is lowest in it. Open shells are unrestricted, and so is a singlet saddle, pair's complex or molecule with a partly filled d shell, where ωB97X-D3(BJ) finds that lower. Those states were tested for stability only in that functional, from which the others start. The d⁰ molecules of Cr, Ru and Os were tested too, unless a doubt says otherwise, but are taken as open shells only where all four functionals prefer that by 8 kJ/mol or more, since exact exchange favours it. Other singlet molecules are restricted and untested. r²SCAN has no exact exchange, and usually puts barriers too low. Spin–orbit coupling is left out, but for the levels of free O, OH and halogen atoms, which are from separate first-order PBE0 runs in our DFT code.", "CCSD(T)": "On restricted Hartree–Fock orbitals with a frozen core, in def2-TZVPP, plus MP2's change on going to def2-QZVPP. It isn't extrapolated to a complete basis. Transition metals' outer s and p shells, and the d shells of Ga to Br and In to I, are correlated in these valence bases with no counterpoise correction, which overbinds their saddles and complexes (by up to 26 kJ/mol, or 39%, in a few tests in MP2).", "thermal_terms": "Ideal gases at 1 bar, of rigid rotors with unscaled harmonic vibrations, each in one conformer. The entropy of modes under about 100 cm⁻¹ is damped by Grimme's formula. All the methods share these terms.", "rates": "Transition-state theory from the free reactants over each saddle, with Eckart's tunnelling. That is in series with their meeting, as hard spheres 5 Å across, and with the products' parting, by detailed balance with such a meeting (or for a single product, with its falling apart at kT/h). They're forward rates, in the limit of high pressure, with any complex in a steady state. An error of 10 kJ/mol changes one eightfold at 300 °C. The shared entropies' error can be tenfold too, and isn't in the spread."}, "known_errors": ["Against measurements on small molecules, ωB97M-V missed three of our five marks. Its reaction enthalpies are off by 7 kJ/mol on average (8%) in 27 cases with no transition metal, which passed, and by 20 (24%) in 14 with one, which missed. Its 16 rates of abstraction are off threefold on average, which passed. Its 12 other rates are off twentyfold, and their changes between like cases by 106%, which missed. The worst are its only two of transition metals: Ti(NMe2)4 with NH3 is ten million times too slow, for no known reason, and Fe(CO)4 with H2, which changes spin, 20,000 times too fast. Its 20 activation energies are off by 7 kJ/mol (42%), which missed. In that order CCSD(T), which lacks that Ti case, is off by 6%, 16%, elevenfold, eightfold and 21%. Four more cases have no calculated rate. Nearly all the rates are of silanes and germanes, and none is of Mo, W, Ru, Rh or Ir, nor of an exchange between centres, a silylation, an addition to an oxo or a transfer of O.", "In 47 random cases with a rate, most of them small, a separate search from other random starts gave one over ten times higher in 1 (2%), by 300,000 times, and over ten times lower in 2.", "DFT refines only the potential's lowest saddle for a stage, unless that fails. "], "molecules": {"TiI4": {"spin": "singlet", "reacting_bonds": ["Ti–I 2.49 Å, order 1.33"], "dipole_D": 0.0, "symmetry_number": 12}, "CH3CH2OH": {"spin": "singlet", "reacting_bonds": ["H–O 0.96 Å, order 0.98"], "dipole_D": 1.66, "symmetry_number": 1}, "Ti(CH3CH2O)I3": {"spin": "singlet", "reacting_bonds": ["Ti–O 1.71 Å, order 1.21"], "dipole_D": 3.87, "symmetry_number": 1}, "HI": {"spin": "singlet", "reacting_bonds": ["H–I 1.61 Å, order 0.99"], "dipole_D": 0.51, "symmetry_number": 1}}, "reaction_enthalpy_at_298_K_kJ_mol": {"ωB97M-V": -42.5, "PBE0-D3(BJ)": -27.1, "r²SCAN-D4": -32.5, "CCSD(T)": -25.9, "range": "16.6 kJ/mol, 52% of their mean size", "signs": "agree"}, "of_which_zero_point_kJ_mol": -12.7, "reaction_entropy_at_298_K_J_mol_K": 9.6, "ωB97M-V_reaction_free_energy_at_1_bar_kJ_mol": {"100 °C": -45.7, "200 °C": -46.2, "300 °C": -46.8, "400 °C": -47.4}, "paths": [{"whole_spin": "singlet", "tries": 264, "path": "The lowest found. A lower one may exist.", "stages": [{"saddle_between": "the reactants' complex and the products' complex, by descents in DFT", "imaginary_mode_cm-1": "943i", "enthalpy_over_the_free_reactants_at_298_K_kJ_mol": {"ωB97M-V": 14.7, "PBE0-D3(BJ)": 10.0, "r²SCAN-D4": 7.8, "range": "6.9 kJ/mol, 64% of their mean size", "signs": "agree"}, "of_which_zero_point_kJ_mol": -13.5, "entropy_at_298_K_J_mol_K": -155.2, "parting": ["Ti–I 3.12 Å, order 0.43", "H–O 1.35 Å, order 0.24"], "forming": ["Ti–O 1.85 Å, order 0.82", "H–I 1.77 Å, order 0.67"], "charge_on_the_first_reactants_atoms_e": -0.08, "structure_Å": "Ti 0.00 0.00 0.00; I 1.05 1.29 1.88; I -2.52 -0.38 1.80; I 0.30 -2.50 0.11; I 1.60 0.57 -1.87; C -1.48 3.15 -1.10; H -1.76 3.96 -1.79; H -0.40 3.23 -0.89; H -2.02 3.30 -0.15; C -1.82 1.81 -1.71; H -2.89 1.72 -1.93; H -1.25 1.63 -2.63; O -1.49 0.74 -0.80; H -2.30 0.40 0.23"}], "lowest_complexes_found": [{"what": "the reactants' complex", "enthalpy_over_the_free_reactants_at_298_K_kJ_mol": {"ωB97M-V": -49.3, "PBE0-D3(BJ)": -45.7, "r²SCAN-D4": -40.6, "range": "8.7 kJ/mol, 19% of their mean size", "signs": "agree"}, "entropy_at_298_K_J_mol_K": -143.8, "parting": ["Ti–I 2.58 Å, order 1.10", "H–O 0.97 Å, order 0.92"], "forming": ["Ti–O 2.18 Å, order 0.33", "H–I 2.71 Å, order 0.04"], "charge_on_the_first_reactants_atoms_e": -0.21}]}], "rates": {"°C": [100, 200, 300, 400], "log10_rate_constant_cm3_per_molecule_and_s": {"ωB97M-V": [-16.4, -16.0, -15.7, -15.4], "PBE0-D3(BJ)": [-15.8, -15.5, -15.2, -15.0], "r²SCAN-D4": [-15.5, -15.2, -15.0, -14.9], "range": [0.9, 0.8, 0.7, 0.5]}, "ωB97M-V_log10_chance_per_collision": [-7.0, -6.6, -6.3, -6.1], "ωB97M-V_limited_at_300_°C_by": "a saddle", "ωB97M-V_tunnelling_factor_at_the_highest_saddle": [1.7, 1.4, 1.3, 1.2]}, "notes_on_the_results": {"doubts": ["TiI4 didn't converge in PW6B95-D3(BJ)."]}, "run_times": ["search over shapes, conformers and spins, with the learned potential OrbMol-v2, 4 runs (2 to 12 atoms): 7 to 36 s each on 4 vCPUs (AMD EPYC, Intel Xeon).", "ωB97X-D3(BJ) relaxations and vibrations, and single points in four functionals, in PySCF, 2 runs (5 to 12 atoms): 1,523 to 1,723 s each on 8 vCPUs (AMD EPYC, Intel Xeon).", "ωB97X-D3(BJ) relaxations and vibrations, and single points in four functionals, in PySCF, 2 runs (2 to 9 atoms): 11 to 112 s each on 4 vCPUs (AMD EPYC, Intel Xeon).", "search for a reaction's path, with the learned potential OrbMol-v2, 2 runs (14 atoms): 339 to 559 s each on 16 vCPUs (AMD EPYC).", "ωB97X-D3(BJ) saddle search and vibrations, and single points in four functionals, in PySCF (14 atoms): 7,913 s on 16 vCPUs (AMD EPYC).", "ωB97X-D3(BJ) relaxation of a complex, its vibrations, and single points in four functionals, in PySCF (14 atoms): 3,047 s on 16 vCPUs (AMD EPYC).", "CCSD(T) in a triple-zeta basis, and MP2 in that and a quadruple-zeta one, in PySCF (5 atoms): 2,501 s on 16 vCPUs (AMD EPYC).", "CCSD(T) in a triple-zeta basis, and MP2 in that and a quadruple-zeta one, in PySCF, 2 runs (2 to 9 atoms): 5 to 73 s each on 4 vCPUs (AMD EPYC, Intel Xeon).", "CCSD(T) in a triple-zeta basis, and MP2 in that and a quadruple-zeta one, in PySCF (12 atoms): 3,973 s on 32 vCPUs (AMD EPYC)."]}